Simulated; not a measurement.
{"formula": "AgMo6Se6", "space_group": "C2/m", "property": "Bader charges", "method": {"name": "r²SCAN+rVV10, with Bader's analysis of the density", "program": "our DFT code", "known_error": "In our tests on over 100 crystals, our DFT code's and VASP's mean charges of an element differed by 0.01 e in the median, and by about 0.3 e at most, in perchlorates, where our DFT code's match a calculation with all the electrons."}, "notes": ["Sites are numbered by element in the order of the structure's list, and are given only where an element's atoms differ by 0.05 e or more.", "A Bader charge is not an oxidation state: in a salt it's usually smaller, and in an alloy it also counts how the atoms share the space.", "Our own script averages the atoms' charges, and gives any maximum of the density on a bond between two like atoms of a non-metal or metalloid to those atoms.", "Electrons between the atoms, as in an electride, count as an atom's unless the density has a maximum there."], "values": {"mean_charges_e": {"Ag": 0.37, "Mo": 0.67, "Se": -0.73}, "charges_of_unlike_sites_e": {"Mo1": 0.63, "Mo2": 0.67, "Mo3": 0.7}, "mean_basin_volumes_Å3": {"Ag": 19.7, "Mo": 14.5, "Se": 28.8}}, "structure": {"cell": {"a": 16.422, "b": 4.457, "c": 8.58, "beta": 117.11}, "sites": [["Ag", "2a", 0, 0, 0], ["Mo", "4i", 0.1484, 0, 0.378], ["Mo", "4i", 0.2854, 0, 0.7001], ["Mo", "4i", 0.3194, 0, 0.4239], ["Se", "4i", 0.1174, 0, 0.6501], ["Se", "4i", 0.184, 0, 0.1046], ["Se", "4i", 0.455, 0, 0.7399]], "relaxed_in": "r²SCAN+rVV10", "starting_structure": "a guess, made by putting other elements into another crystal's structure, and relaxing or resizing it with learned potentials"}, "ground_state": {"method": "r²SCAN+rVV10", "program": "our DFT code", "energy_above_hull_meV_per_atom": 70, "magnetic_order": "none"}, "run_times": {"this_property": ["Our DFT code, r²SCAN+rVV10 single point with Bader charges (13 atoms, 384 k-points): 20 s on 16 vCPUs (AMD EPYC)."]}}